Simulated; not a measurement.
{"reaction": "Ir(acac)(cod) + SiH2Cl2 → Ir(SiHCl2)(cod) + Hacac", "what": "Silylation in the gas: the SiHCl2 of SiH2Cl2 takes the place of acac on Ir, and that leaves with its H.", "abbreviations": {"Hacac": "acetylacetone (enol), C5H8O2", "acac": "acetylacetonate, C5H7O2", "cod": "1,5-cyclooctadiene, C8H12"}, "about": "One reaction of two uncharged molecules in the gas. The first is a precursor for atomic layer or chemical vapour deposition, a fragment of one or the product of its earlier exchanges, and the other a co-reactant, etchant, by-product or radical that it may meet. Such reactions run where doses overlap, and are only analogues of those on a surface. The reaction was listed by rule, so the same pair may react faster in another way, and its molecules may never have been made. Each is taken as a monomer, though some, such as BH3 and many of Al's, dimerise. Formulas show which atoms are joined, and no multiple bonds.", "method": {"program": "PySCF 2.15.1, in Gaussian basis sets with density fitting. Elements beyond Kr have scalar-relativistic core potentials, and lighter ones no relativity.", "search": "The learned potential OrbMol-v2 searched each molecule's shapes, conformers and spins. It sought the path from random guesses with the bonds half made, and by drawing the free molecules together, and followed each saddle down on both sides. Isomers of one complex are taken to interconvert freely.", "structures": "The lowest few forms of each molecule and the lowest path's saddles were relaxed in ωB97X-D3(BJ), in def2-TZVP with def2-SVP on C and H. So were that path's intermediates, and the reactants' complex and the deepest one where the potential binds them by over 34 kJ/mol, in one whole spin. That functional also gave the harmonic vibrations (by finite differences), the dipoles, the Mayer bond orders and the Hirshfeld charges, whose free atoms are spherical, spin-restricted Hartree–Fock ones.", "energies": "Single points on those structures in def2-TZVPD, with no counterpoise correction. ωB97M-V is the main method, and each molecule has the spin that is lowest in it. Open shells are unrestricted, and so is a singlet saddle, pair's complex or molecule with a partly filled d shell, where ωB97X-D3(BJ) finds that lower. Those states were tested for stability only in that functional, from which the others start. The d⁰ molecules of Cr, Ru and Os were tested too, unless a doubt says otherwise, but are taken as open shells only where all four functionals prefer that by 8 kJ/mol or more, since exact exchange favours it. Other singlet molecules are restricted and untested. r²SCAN has no exact exchange, and usually puts barriers too low. Spin–orbit coupling is left out, but for the levels of free O, OH and halogen atoms, which are from separate first-order PBE0 runs in our DFT code.", "thermal_terms": "Ideal gases at 1 bar, of rigid rotors with unscaled harmonic vibrations, each in one conformer. The entropy of modes under about 100 cm⁻¹ is damped by Grimme's formula. All the methods share these terms.", "rates": "Transition-state theory from the free reactants over each saddle, with Eckart's tunnelling. That is in series with their meeting, as hard spheres 5 Å across, and with the products' parting, by detailed balance with such a meeting (or for a single product, with its falling apart at kT/h). They're forward rates, in the limit of high pressure, with any complex in a steady state. An error of 10 kJ/mol changes one eightfold at 300 °C. The shared entropies' error can be tenfold too, and isn't in the spread."}, "known_errors": ["Against measurements on small molecules, ωB97M-V missed three of our five marks. Its reaction enthalpies are off by 7 kJ/mol on average (8%) in 27 cases with no transition metal, which passed, and by 20 (24%) in 14 with one, which missed. Its 16 rates of abstraction are off threefold on average, which passed. Its 12 other rates are off twentyfold, and their changes between like cases by 106%, which missed. The worst are its only two of transition metals: Ti(NMe2)4 with NH3 is ten million times too slow, for no known reason, and Fe(CO)4 with H2, which changes spin, 20,000 times too fast. Its 20 activation energies are off by 7 kJ/mol (42%), which missed. In that order CCSD(T), which lacks that Ti case, is off by 6%, 16%, elevenfold, eightfold and 21%. Four more cases have no calculated rate. Nearly all the rates are of silanes and germanes, and none is of Mo, W, Ru, Rh or Ir, nor of an exchange between centres, a silylation, an addition to an oxo or a transfer of O.", "In 47 random cases with a rate, most of them small, a separate search from other random starts gave one over ten times higher in 1 (2%), by 300,000 times, and over ten times lower in 2.", "DFT refines only the potential's lowest saddle for a stage, unless that fails. "], "molecules": {"Ir(acac)(cod)": {"spin": "singlet", "reacting_bonds": ["Ir–O 2.06 Å, order 0.44; summed over that group's 2 donor atoms, 0.87"], "charges_e": ["Ir +0.20"], "dipole_D": 1.87, "symmetry_number": 2}, "SiH2Cl2": {"spin": "singlet", "reacting_bonds": ["H–Si 1.47 Å, order 0.94"], "dipole_D": 1.23, "symmetry_number": 2}, "Ir(SiHCl2)(cod)": {"spin": "singlet", "reacting_bonds": ["Ir–Si 2.29 Å, order 0.94"], "charges_e": ["Ir +0.01"], "dipole_D": 3.46, "symmetry_number": 1}, "Hacac": {"spin": "singlet", "reacting_bonds": ["H–O 1.01 Å, order 0.86"], "dipole_D": 3.23, "symmetry_number": 1}}, "reaction_enthalpy_at_298_K_kJ_mol": {"ωB97M-V": 104.0, "PW6B95-D3(BJ)": 92.6, "PBE0-D3(BJ)": 88.2, "r²SCAN-D4": 101.7, "range": "15.8 kJ/mol, 16% of their mean size", "signs": "agree"}, "of_which_zero_point_kJ_mol": 2.3, "reaction_entropy_at_298_K_J_mol_K": 33.3, "ωB97M-V_reaction_free_energy_at_1_bar_kJ_mol": {"100 °C": 91.7, "200 °C": 88.6, "300 °C": 85.5, "400 °C": 82.4}, "paths": [{"whole_spin": "singlet", "tries": 104, "path": "The lowest found. A lower one may exist.", "stages": [{"imaginary_mode_cm-1": "86i", "enthalpy_over_the_free_reactants_at_298_K_kJ_mol": {"ωB97M-V": 3.5, "PW6B95-D3(BJ)": 0.5, "PBE0-D3(BJ)": -0.1, "r²SCAN-D4": 2.5, "range": "3.6 kJ/mol, of values near zero", "signs": "too near zero to tell"}, "of_which_zero_point_kJ_mol": 4.5, "entropy_at_298_K_J_mol_K": -188.0, "parting": ["Ir–O 2.05 Å, order 0.47; summed over that group's 2 donor atoms, 0.84", "H–Si 1.49 Å, order 0.82"], "forming": ["Ir–Si 2.83 Å, order 0.27", "H–O 2.36 Å, order 0.00"], "other_bonds_between_the_two": ["Ir–H 2.09 Å, order 0.12"], "charge_on_the_first_reactants_atoms_e": 0.06, "structure_Å": "Ir 0.00 0.00 0.00; C -1.78 2.53 -3.02; H -2.54 1.79 -3.29; H -2.22 3.54 -3.02; H -0.99 2.48 -3.79; C -1.20 2.15 -1.68; O -0.64 1.00 -1.67; C -1.29 3.04 -0.61; H -1.80 3.98 -0.80; C -0.67 2.90 0.65; C -0.69 4.06 1.62; H -1.24 4.93 1.22; H -1.14 3.73 2.56; H 0.35 4.36 1.84; O -0.07 1.86 1.07; C 0.22 -1.68 -1.19; H -0.39 -1.59 -2.10; C 1.44 -0.92 -1.17; H 1.63 -0.29 -2.04; C 2.68 -1.39 -0.41; H 3.58 -1.11 -0.97; H 2.68 -2.49 -0.36; C 2.72 -0.78 1.00; H 3.29 -1.41 1.70; H 3.24 0.19 0.95; C 1.33 -0.51 1.54; H 1.28 0.29 2.29; C 0.26 -1.44 1.55; H -0.49 -1.30 2.33; C 0.40 -2.88 1.04; H 1.42 -3.23 1.24; H -0.27 -3.53 1.63; C 0.06 -3.01 -0.46; H -0.98 -3.34 -0.58; H 0.68 -3.79 -0.94; Cl -3.26 -0.89 -1.59; Si -2.69 -0.77 0.37; H -1.92 0.48 0.66; H -2.28 -2.08 0.86; Cl -4.42 -0.36 1.44"}, {"imaginary_mode_cm-1": "86i", "enthalpy_over_the_free_reactants_at_298_K_kJ_mol": {"ωB97M-V": 40.3, "PW6B95-D3(BJ)": 38.0, "PBE0-D3(BJ)": 22.5, "r²SCAN-D4": 19.4, "range": "20.9 kJ/mol, 70% of their mean size", "signs": "agree"}, "of_which_zero_point_kJ_mol": -1.7, "entropy_at_298_K_J_mol_K": -170.4, "parting": ["Ir–O 2.02 Å, order 0.49; summed over that group's 2 donor atoms, 0.58", "H–Si 2.61 Å, order 0.06"], "forming": ["Ir–Si 2.30 Å, order 0.91", "H–O 1.56 Å, order 0.09"], "other_bonds_between_the_two": ["Ir–H 1.57 Å, order 0.79"], "charge_on_the_first_reactants_atoms_e": 0.15, "structure_Å": "Ir 0.00 0.00 0.00; C -4.16 0.77 0.23; H -3.85 1.82 0.10; H -5.10 0.60 -0.31; H -4.32 0.60 1.30; C -3.04 -0.12 -0.26; O -1.97 -0.01 0.47; C -3.25 -0.94 -1.35; H -4.25 -0.87 -1.78; C -2.41 -1.92 -2.00; C -3.08 -2.71 -3.11; H -3.29 -2.03 -3.95; H -2.41 -3.51 -3.46; H -4.04 -3.13 -2.78; O -1.22 -2.19 -1.75; C 0.20 -1.89 1.35; H -0.84 -2.24 1.36; C 0.51 -0.80 2.13; H -0.31 -0.36 2.70; C 1.92 -0.35 2.47; H 1.92 0.04 3.50; H 2.59 -1.22 2.48; C 2.44 0.75 1.52; H 3.54 0.82 1.60; H 2.05 1.72 1.85; C 2.03 0.57 0.07; H 2.22 1.46 -0.54; C 1.93 -0.66 -0.62; H 2.01 -0.59 -1.71; C 2.34 -2.02 -0.04; H 3.18 -1.88 0.66; H 2.74 -2.63 -0.86; C 1.18 -2.78 0.62; H 0.62 -3.32 -0.15; H 1.57 -3.54 1.32; Cl -0.53 3.30 -0.93; Si -0.36 1.40 -1.79; H -1.58 1.27 -2.62; H -0.33 -1.11 -1.07; Cl 1.16 1.55 -3.19"}], "lowest_complexes_found": [{"what": "an intermediate that of the reacting bonds has only the old Ir–O and the new Ir–Si", "enthalpy_over_the_free_reactants_at_298_K_kJ_mol": {"ωB97M-V": -81.1, "PW6B95-D3(BJ)": -68.3, "PBE0-D3(BJ)": -74.6, "r²SCAN-D4": -77.5, "range": "12.8 kJ/mol, 17% of their mean size", "signs": "agree"}, "entropy_at_298_K_J_mol_K": -178.8, "parting": ["Ir–O 2.07 Å, order 0.44; summed over that group's 2 donor atoms, 0.79", "H–Si 2.56 Å, order 0.08"], "forming": ["Ir–Si 2.31 Å, order 0.88", "H–O 2.46 Å, order 0.00"], "other_bonds_between_the_two": ["Ir–H 1.57 Å, order 0.85"], "charge_on_the_first_reactants_atoms_e": 0.21}]}], "rates": {"°C": [100, 200, 300, 400], "log10_rate_constant_cm3_per_molecule_and_s": {"ωB97M-V": [-22.5, -19.9, -19.0, -18.4], "PW6B95-D3(BJ)": [-21.1, -19.6, -18.8, -18.2], "PBE0-D3(BJ)": [-20.2, -18.1, -17.4, -17.0], "r²SCAN-D4": [-22.1, -19.1, -17.4, -16.9], "range": [2.3, 1.8, 1.6, 1.5]}, "ωB97M-V_log10_chance_per_collision": [-12.9, -10.4, -9.5, -8.9], "ωB97M-V_limited_at_300_°C_by": "a saddle", "ωB97M-V_tunnelling_factor_at_the_highest_saddle": [1.0, 1.0, 1.0, 1.0]}, "notes_on_the_results": {"doubts": ["In the product an atom bridges the metal and a Si (Si–Cl 2.23 Å, order 0.78), which its formula doesn't show."]}, "run_times": ["search over shapes, conformers and spins, with the learned potential OrbMol-v2, 2 runs (25 to 35 atoms): 121 to 185 s each on 16 vCPUs (AMD EPYC).", "ωB97X-D3(BJ) relaxations and vibrations, and single points in four functionals, in PySCF, 2 runs (25 to 35 atoms): 3,111 to 6,619 s each on 16 vCPUs (AMD EPYC, Intel Xeon).", "search over shapes, conformers and spins, with the learned potential OrbMol-v2, 2 runs (5 to 15 atoms): 13 to 67 s each on 4 vCPUs (AMD EPYC, Intel Xeon).", "ωB97X-D3(BJ) relaxations and vibrations, and single points in four functionals, in PySCF (5 atoms): 66 s on 4 vCPUs (AMD EPYC).", "ωB97X-D3(BJ) relaxations and vibrations, and single points in four functionals, in PySCF (15 atoms): 399 s on 8 vCPUs (AMD EPYC).", "search for a reaction's path, with the learned potential OrbMol-v2 (40 atoms): 2,109 s on 16 vCPUs (Intel Xeon).", "ωB97X-D3(BJ) saddle search and vibrations, and single points in four functionals, in PySCF, 2 runs (40 atoms): 10,628 to 10,637 s each on 32 vCPUs (AMD EPYC, Intel Xeon).", "ωB97X-D3(BJ) relaxation of a complex, its vibrations, and single points in four functionals, in PySCF (40 atoms): 13,738 s on 32 vCPUs (Intel Xeon)."]}